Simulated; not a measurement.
{"material": "P6₃22 BaAl₂O₄(0001) on I4/mmm OsAl₂(101)", "family": "junctions of semiconductors and insulators", "design": {"substrate": "OsAl2", "film": "BaAl2O4", "fit": 1}, "method": "One abrupt interface between two stoichiometric slabs in vacuum, at 0 K, with the film strained to the substrate. Indices are on the axes of each space group's standard setting. Each crystal was relaxed beforehand in r²SCAN+rVV10 in VASP. The learned potential PET-MAD ranked its faces and endings, and with D3 chose the arrangement, and but for magnetic metals and some other magnets set the film's thinning and inner displacements and each slab's far face, which DFT holds as they are. r²SCAN+rVV10 in our DFT code (PAW, 480 eV, dipole correction) relaxed up to 6 Å on each side of the interface, and the same atoms of each slab alone, for up to three pairs of endings. The values are those of the pair with the highest work of separation less the cost of its two cuts, which is the potential's less what the bare slabs gain in DFT. Band edges are those of the unstrained bulk crystals in HSE06, plus any spin–orbit shift from r²SCAN in VASP, lined up by the atoms' potentials in each slab's middle, and followed to the interface along any field there.", "check_against_measurements": {"summary": "The valence offsets were compared with published measurements on 103 pairs, whatever face was measured, and the conduction offsets on 40, many of them derived from measured gaps. They were 0.91 and 0.93 eV off (root mean square). Half of the valence offsets were within 0.38 eV, but 19 missed by over 1 eV, and the worst by 3.9 eV. Sorted afterwards, those with a face that is said to be made neutral by a partly filled plane, or with a warning of a field, did no better than predicting no change, and those with a gap of over 6 eV were about 1.2 eV off. The work and the dipole are unchecked. About a fifth of the library was added after this comparison: most of its magnets, ordered alloys and semimetals, every crystal of over 24 atoms, and those with Pr, Nd or a noble gas.", "properties": {"valence offset": {"bar": "missed, with a mean error in a change of 0.92 eV, against a bar of 0.35 and 1.76 for predicting no change", "least_change_taken_as_resolved": "0.95 eV"}, "conduction offset": {"bar": "missed, with a mean error in a change of 0.70 eV, against a bar of 0.35 and 1.42 for predicting no change", "least_change_taken_as_resolved": "0.95 eV"}}}, "known_limit": "Our DFT code often warns that a k-mesh, which is shifted off Γ, lacks the crystal's symmetry. For 107 bulk crystals with that warning, the HSE06 gaps were within 0.1 eV of VASP's. Its effect on the slabs is untested.", "warnings": ["Nothing tests how far the two crystals would react in time, or whether this interface could be grown. Other faces, endings or oxygen contents can give very different values."], "caution": "Some of these results are doubtful; see the notes after them.", "substrate": {"formula": "OsAl2", "space_group": "I4/mmm", "lattice_lengths_A": [3.149, 3.149, 8.285], "face": "(101)", "cells_in_the_ending": 1, "outer_planes_before_relaxing": "Al, Os at 1.0 Å, Al at 2.0 Å, Al at 2.9 Å", "on_the_relaxed_bare_face": "each element's outermost atom lies at a depth of 0.0 Å for Al and 1.0 Å for Os", "hse06_gap_eV": 1.03, "r2scan_rvv10_gap_without_spin_orbit_coupling_eV": 0.5, "spin_orbit_coupling_included": true, "bare_ionisation_energy_eV": 4.53, "bare_electron_affinity_eV": 3.5}, "film": {"formula": "BaAl2O4", "space_group": "P6_322", "lattice_lengths_A": [5.183, 5.183, 8.867], "face": "(0001)", "cells_in_the_ending": 1, "outer_planes_before_relaxing": "Al, O₃ at 0.5 Å, Al at 1.0 Å, BaO at 2.7 Å", "on_the_relaxed_bare_face": "each element's outermost atom lies at a depth of 0.0 Å for Al, 0.1 Å for O and 2.4 Å for Ba", "note": "The lattice lengths are the unstrained crystal's, and the bare levels the strained film's.", "hse06_gap_eV": 5.63, "r2scan_rvv10_gap_without_spin_orbit_coupling_eV": 4.43, "spin_orbit_coupling_included": true, "bare_ionisation_energy_eV": 7.17, "bare_electron_affinity_eV": 1.54}, "fit": "3 cells of BaAl₂O₄(0001) on 5 of OsAl₂(101), with [01-10] along [10-1], in 69.8 Å² and 225 atoms; the film is strained by +1.3% and −1.3% in the plane and +0.1% along its normal", "values": {"valence_offset_eV": -3.88, "conduction_offset_eV": 0.72, "work_of_separation_J_per_m2": 2.41, "shortest_distance_across_A": 1.82, "interface_dipole_eV": -1.24, "alignment": "straddling (type I), with the lower conduction edge in OsAl₂ and the higher valence edge in OsAl₂"}, "standard_errors": {}, "definitions": {"valence_offset_eV": "The film's valence edge less the substrate's.", "conduction_offset_eV": "The film's conduction edge less the substrate's.", "work_of_separation_J_per_m2": "The energy to part the interface into two relaxed slabs, with the film still strained.", "shortest_distance_across_A": "The shortest distance between an atom of the substrate and one of the film.", "interface_dipole_eV": "How far joining raises the film's levels against the substrate's, from where a common vacuum level puts them."}, "search": ["the learned potential PET-MAD, with D3's dispersion, relaxed 32 placings of 2 pairs of endings, and has a work of separation of 2.54 J/m² for this one", "OsAl₂ ends, before relaxing and in one cell of its face, in Al, Os at 1.0 Å, Al at 2.0 Å, Al at 2.9 Å", "BaAl₂O₄ ends, before relaxing and in one cell of its face, in Al, O₃ at 0.5 Å, Al at 1.0 Å, BaO at 2.7 Å", "BaAl₂O₄ is chiral, and the search may have laid it in either hand"], "other_endings": ["in the same DFT with BaAl₂O₄ ending in BaO, Al at 1.7 Å, O₃ at 2.2 Å, Al at 2.7 Å, which ranks 0.65 J/m² behind: valence offset −4.66 eV, conduction offset −0.06 eV, dipole −3.20 eV and work of separation 1.74 J/m², with a bare ionisation energy of 5.99 eV for BaAl₂O₄ and O–Al nearest across (its joined cell's furthest atom, of Al, moved 1.00 Å; less sure, for next to no gap in the joined cell and states deep in a bare slab's gap)"], "bonding": "shortest distance across 1.82 Å (O–Al, the film's atom first); contacts within 1.17 times their covalent radii and 0.7 Å of both atoms' shortest: O–Al 7.2 per nm² at 1.82–1.97 Å, Al–Os 4.3 per nm² at 2.48–2.57 Å", "structure": {"cell_A": [[0.0, 8.863, 0.0], [-7.873, -4.432, 0.0], [0.0, 0.0, 60.48]], "symbols": "Al Os Al Al Os Al Al Os Al Al Os Al Al Os Al Al Os Al Al Os Al Al Os Al Al Os Al Al Os Al Al Os Al Al Os Al Al Os Al Al Os Al Al Os Al Al Os Al Al Os Al Al Os Al Al Os Al Al Os Al Al Os Al Al Os Al Al Os Al Al Os Al Al Os Al Al Os Al Al Os Al Al Os Al Al Os Al Al Os Al Al Os Al Al Os Al Al Os Al Al Os Al Al Os Al Al Os Al Al Os Al Al Os Al Al Os Al Al Os Al Ba O Al O O O Al Ba O Al O O O Al Ba O Al O O O Al Ba O Al O O O Al Ba O Al O O O Al Ba O Al O O O Al Ba O Al O O O Al Ba O Al O O O Al Ba O Al O O O Al Ba O Al O O O Al Ba O Al O O O Al Ba O Al O O O Al Ba O Al O O O Al Ba O Al O O O Al Ba O Al O O O Al", "substrate_atoms": 120, "positions_from_the_learned_potential_A": [[-4.72, 0.76, 7.91], [-4.72, 3.48, 8.89], [-6.3, 1.68, 9.83], [-6.3, 4.13, 10.74], [-4.72, 2.32, 11.83], [-6.3, 0.51, 12.78], [-6.3, 2.97, 13.76], [-4.72, 1.16, 14.76], [-4.72, 3.79, 15.75], [-6.3, 1.85, 16.7], [-4.72, 0.04, 17.7], [-4.72, 2.67, 18.7], [-6.3, 0.73, 19.65], [-6.3, 3.36, 20.64], [-4.72, 1.55, 21.64], [-4.72, 4.05, 22.59], [-6.3, 2.24, 23.59], [-4.72, 0.43, 24.58], [-4.73, 2.9, 25.56], [-6.3, 1.1, 26.52], [-6.29, 3.7, 27.6], [-4.69, 1.73, 28.56], [-6.34, -0.08, 29.38], [-6.22, 2.68, 30.47], [-1.57, 0.76, 7.91], [-1.57, 3.48, 8.89], [-3.15, 1.68, 9.83], [-3.15, 4.13, 10.74], [-1.57, 2.32, 11.83], [-3.15, 0.51, 12.78], [-3.15, 2.97, 13.76], [-1.57, 1.16, 14.76], [-1.57, 3.79, 15.75], [-3.15, 1.85, 16.7], [-1.57, 0.04, 17.7], [-1.57, 2.67, 18.7], [-3.15, 0.73, 19.65], [-3.15, 3.36, 20.64], [-1.57, 1.55, 21.64], [-1.57, 4.05, 22.59], [-3.15, 2.24, 23.59], [-1.57, 0.43, 24.58], [-1.58, 2.89, 25.54], [-3.15, 1.1, 26.51], [-3.15, 3.71, 27.56], [-1.57, 1.72, 28.52], [-3.14, -0.12, 29.39], [-3.02, 2.63, 30.55], [-3.15, 5.2, 7.91], [-3.15, -0.95, 8.89], [-4.72, 6.11, 9.83], [-4.72, -0.31, 10.74], [-3.15, 6.75, 11.83], [-4.72, 4.94, 12.78], [-4.72, -1.46, 13.76], [-3.15, 5.59, 14.76], [-3.15, -0.65, 15.75], [-4.72, -2.58, 16.7], [-3.15, 4.48, 17.7], [-3.15, -1.77, 18.7], [-4.72, 5.17, 19.65], [-4.72, -1.08, 20.64], [-3.15, 5.98, 21.64], [-3.15, -0.38, 22.59], [-4.72, -2.19, 23.59], [-3.15, 4.86, 24.58], [-3.15, -1.54, 25.54], [-4.73, 5.52, 26.52], [-4.72, -0.71, 27.55], [-3.17, 6.19, 28.5], [-4.65, 4.38, 29.51], [-4.78, -1.63, 30.54], [-6.3, 5.2, 7.91], [-6.3, -0.95, 8.89], [-7.87, -2.76, 9.83], [-7.87, -0.31, 10.74], [-6.3, -2.11, 11.83], [-7.87, -3.92, 12.78], [-7.87, -1.46, 13.76], [-6.3, -3.27, 14.76], [-6.3, -0.65, 15.75], [-7.87, -2.58, 16.7], [-6.3, 4.48, 17.7], [-6.3, -1.77, 18.7], [-7.87, -3.7, 19.65], [-7.87, -1.08, 20.64], [-6.3, -2.88, 21.64], [-6.3, -0.38, 22.59], [-7.87, -2.19, 23.59], [-6.3, 4.86, 24.58], [-6.3, -1.54, 25.55], [-7.87, -3.36, 26.52], [-0.01, 3.71, 27.52], [-6.29, -2.73, 28.55], [-0.06, 8.7, 29.5], [-7.85, -1.84, 30.41], [-0.0, 5.2, 7.91], [-7.87, 3.48, 8.89], [-1.57, 6.11, 9.83], [-1.57, -0.31, 10.74], [-7.87, 2.32, 11.83], [-1.57, 4.94, 12.78], [-1.57, 7.4, 13.76], [-7.87, 1.16, 14.76], [-7.87, 3.79, 15.75], [-1.57, 6.28, 16.7], [-7.87, 0.04, 17.7], [-7.87, 2.67, 18.7], [-1.57, 5.17, 19.65], [-1.57, 7.79, 20.64], [-7.87, 1.55, 21.64], [-7.87, 4.05, 22.59], [-1.57, 6.67, 23.59], [-7.87, 0.43, 24.58], [-7.87, 2.9, 25.56], [-1.58, 5.53, 26.5], [-1.58, -0.73, 27.55], [-0.01, 6.19, 28.57], [-1.56, 4.35, 29.35], [-1.74, 6.87, 30.54], [-0.83, 5.93, 52.33], [-1.01, 3.25, 52.57], [-0.89, 3.04, 50.86], [-5.35, 1.51, 50.43], [-7.8, -0.05, 50.23], [-5.16, -1.38, 50.18], [-6.1, 0.06, 49.8], [-0.85, 5.98, 48.05], [-6.07, 0.17, 48.06], [-6.1, 0.14, 46.32], [-4.42, 0.07, 45.84], [-6.89, 1.62, 45.84], [-7.04, -1.25, 45.84], [-0.85, 3.1, 45.36], [-0.85, 6.07, 43.62], [-0.85, 3.12, 43.62], [-0.84, 3.1, 41.88], [-5.31, 1.62, 41.4], [-7.77, 0.06, 41.41], [-5.15, -1.25, 41.4], [-6.09, 0.14, 40.93], [-0.85, 6.03, 39.19], [-6.1, 0.13, 39.19], [-6.1, 0.14, 37.45], [-4.42, 0.07, 36.97], [-6.89, 1.62, 36.97], [-7.04, -1.25, 36.97], [-0.87, 3.11, 36.47], [-0.72, 6.26, 34.82], [-1.02, 3.04, 34.71], [-0.96, 3.35, 33.0], [-5.79, 2.05, 32.12], [-7.66, 0.21, 32.91], [-5.0, -0.99, 32.34], [-6.26, 0.3, 31.86], [-3.46, 1.5, 52.33], [-3.64, -1.18, 52.57], [-3.52, -1.4, 50.86], [-0.1, 1.51, 50.43], [-2.55, -0.05, 50.23], [-7.79, 3.06, 50.18], [-0.85, 0.06, 49.8], [-3.48, 1.55, 48.05], [-0.83, 0.17, 48.06], [-0.85, 0.14, 46.32], [-7.04, 4.5, 45.84], [-1.64, 1.62, 45.84], [-1.79, 7.61, 45.84], [-3.48, -1.33, 45.36], [-3.47, 1.64, 43.62], [-3.47, -1.31, 43.62], [-3.47, -1.33, 41.88], [-0.06, 1.62, 41.4], [-2.53, 0.06, 41.41], [-7.77, 3.18, 41.4], [-0.84, 0.14, 40.93], [-3.47, 1.6, 39.19], [-0.85, 0.13, 39.19], [-0.85, 0.14, 37.45], [-7.04, 4.5, 36.97], [-1.64, 1.62, 36.97], [-1.79, 7.61, 36.97], [-3.48, -1.33, 36.47], [-3.43, 1.69, 34.86], [-3.48, -1.32, 34.7], [-3.33, -1.08, 32.98], [-0.16, 2.06, 32.13], [-2.33, 0.29, 32.7], [-7.63, 4.01, 33.29], [-0.69, 0.32, 32.0], [-6.08, -2.93, 52.33], [-6.26, 3.25, 52.57], [-6.14, 3.04, 50.86], [-2.72, 5.94, 50.43], [-5.17, 4.38, 50.23], [-2.54, 3.06, 50.18], [-3.48, 4.49, 49.8], [-6.1, -2.88, 48.05], [-3.45, 4.6, 48.06], [-3.48, 4.57, 46.32], [-1.79, 4.5, 45.84], [-4.26, 6.05, 45.84], [-4.42, 3.18, 45.84], [-6.1, 3.1, 45.36], [-6.1, -2.79, 43.62], [-6.1, 3.12, 43.62], [-6.09, 3.1, 41.88], [-2.68, 6.05, 41.4], [-5.15, 4.5, 41.41], [-2.53, 3.18, 41.4], [-3.47, 4.57, 40.93], [-6.1, -2.83, 39.19], [-3.47, 4.56, 39.19], [-3.48, 4.57, 37.45], [-1.79, 4.5, 36.97], [-4.26, 6.05, 36.97], [-4.42, 3.18, 36.97], [-6.08, 3.09, 36.5], [-6.15, -2.57, 34.73], [-5.91, 2.69, 34.81], [-6.01, 3.41, 33.25], [-2.62, 6.33, 32.16], [-4.83, 4.69, 33.17], [-2.61, 3.35, 32.28], [-3.66, 4.81, 31.87]], "relaxed_positions_A": [[-4.72, 0.76, 7.91], [-4.72, 3.48, 8.89], [-6.3, 1.68, 9.83], [-6.3, 4.13, 10.74], [-4.72, 2.32, 11.83], [-6.3, 0.51, 12.78], [-6.3, 2.97, 13.76], [-4.72, 1.16, 14.76], [-4.72, 3.79, 15.75], [-6.3, 1.85, 16.7], [-4.72, 0.04, 17.7], [-4.72, 2.67, 18.7], [-6.3, 0.73, 19.65], [-6.3, 3.36, 20.64], [-4.72, 1.55, 21.64], [-4.72, 4.05, 22.59], [-6.3, 2.24, 23.59], [-4.72, 0.43, 24.58], [-4.73, 2.93, 25.56], [-6.3, 1.11, 26.51], [-6.29, 3.71, 27.6], [-4.7, 1.74, 28.55], [-6.36, -0.05, 29.4], [-6.23, 2.67, 30.43], [-1.57, 0.76, 7.91], [-1.57, 3.48, 8.89], [-3.15, 1.68, 9.83], [-3.15, 4.13, 10.74], [-1.57, 2.32, 11.83], [-3.15, 0.51, 12.78], [-3.15, 2.97, 13.76], [-1.57, 1.16, 14.76], [-1.57, 3.79, 15.75], [-3.15, 1.85, 16.7], [-1.57, 0.04, 17.7], [-1.57, 2.67, 18.7], [-3.15, 0.73, 19.65], [-3.15, 3.36, 20.64], [-1.57, 1.55, 21.64], [-1.57, 4.05, 22.59], [-3.15, 2.24, 23.59], [-1.57, 0.43, 24.58], [-1.59, 2.92, 25.54], [-3.15, 1.12, 26.52], [-3.18, 3.73, 27.56], [-1.59, 1.75, 28.53], [-3.13, -0.08, 29.43], [-3.09, 2.68, 30.48], [-3.15, 5.2, 7.91], [-3.15, -0.95, 8.89], [-4.72, 6.11, 9.83], [-4.72, -0.31, 10.74], [-3.15, 6.75, 11.83], [-4.72, 4.94, 12.78], [-4.72, -1.46, 13.76], [-3.15, 5.59, 14.76], [-3.15, -0.65, 15.75], [-4.72, -2.58, 16.7], [-3.15, 4.48, 17.7], [-3.15, -1.77, 18.7], [-4.72, 5.17, 19.65], [-4.72, -1.08, 20.64], [-3.15, 5.98, 21.64], [-3.15, -0.38, 22.59], [-4.72, -2.19, 23.59], [-3.15, 4.86, 24.58], [-3.16, -1.5, 25.55], [-4.73, 5.54, 26.52], [-4.74, -0.71, 27.56], [-3.17, 6.22, 28.53], [-4.66, 4.43, 29.52], [-4.85, -1.71, 30.49], [-6.3, 5.2, 7.91], [-6.3, -0.95, 8.89], [-7.87, -2.76, 9.83], [-7.87, -0.31, 10.74], [-6.3, -2.11, 11.83], [-7.87, -3.92, 12.78], [-7.87, -1.46, 13.76], [-6.3, -3.27, 14.76], [-6.3, -0.65, 15.75], [-7.87, -2.58, 16.7], [-6.3, 4.48, 17.7], [-6.3, -1.77, 18.7], [-7.87, -3.7, 19.65], [-7.87, -1.08, 20.64], [-6.3, -2.88, 21.64], [-6.3, -0.38, 22.59], [-7.87, -2.19, 23.59], [-6.3, 4.86, 24.58], [-6.3, -1.51, 25.54], [-7.88, -3.33, 26.52], [-0.01, 3.73, 27.51], [-6.3, -2.71, 28.51], [-0.09, 8.74, 29.51], [-7.8, -1.88, 30.37], [-0.0, 5.2, 7.91], [-7.87, 3.48, 8.89], [-1.57, 6.11, 9.83], [-1.57, -0.31, 10.74], [-7.87, 2.32, 11.83], [-1.57, 4.94, 12.78], [-1.57, 7.4, 13.76], [-7.87, 1.16, 14.76], [-7.87, 3.79, 15.75], [-1.57, 6.28, 16.7], [-7.87, 0.04, 17.7], [-7.87, 2.67, 18.7], [-1.57, 5.17, 19.65], [-1.57, 7.79, 20.64], [-7.87, 1.55, 21.64], [-7.87, 4.05, 22.59], [-1.57, 6.67, 23.59], [-7.87, 0.43, 24.58], [-7.86, 2.92, 25.56], [-1.59, 5.55, 26.51], [-1.59, -0.71, 27.54], [-0.02, 6.21, 28.55], [-1.56, 4.38, 29.37], [-1.67, 6.9, 30.49], [-0.84, 5.95, 52.3], [-1.02, 3.27, 52.54], [-0.9, 3.05, 50.83], [-5.36, 1.53, 50.4], [-7.8, -0.04, 50.2], [-5.17, -1.36, 50.16], [-6.11, 0.08, 49.77], [-0.86, 6.0, 48.03], [-6.08, 0.18, 48.03], [-6.11, 0.16, 46.29], [-4.43, 0.08, 45.82], [-6.89, 1.64, 45.81], [-7.05, -1.24, 45.81], [-0.86, 3.12, 45.33], [-0.86, 6.09, 43.6], [-0.86, 3.13, 43.6], [-0.85, 3.12, 41.86], [-5.31, 1.64, 41.38], [-7.78, 0.08, 41.38], [-5.16, -1.24, 41.38], [-6.1, 0.16, 40.9], [-0.86, 6.05, 39.16], [-6.1, 0.14, 39.16], [-6.11, 0.16, 37.42], [-4.43, 0.08, 36.94], [-6.89, 1.64, 36.94], [-7.05, -1.24, 36.94], [-0.88, 3.13, 36.44], [-0.71, 6.29, 34.79], [-1.07, 3.05, 34.68], [-0.92, 3.38, 32.98], [-5.78, 2.07, 32.12], [-7.59, 0.2, 32.98], [-4.97, -1.01, 32.32], [-6.23, 0.31, 31.86], [-3.46, 1.51, 52.3], [-3.64, -1.16, 52.54], [-3.52, -1.38, 50.83], [-0.11, 1.53, 50.4], [-2.56, -0.04, 50.2], [-7.79, 3.07, 50.16], [-0.86, 0.08, 49.77], [-3.48, 1.57, 48.03], [-0.83, 0.18, 48.03], [-0.86, 0.16, 46.29], [-7.05, 4.51, 45.82], [-1.64, 1.64, 45.81], [-1.8, 7.63, 45.81], [-3.48, -1.31, 45.33], [-3.48, 1.66, 43.6], [-3.48, -1.3, 43.6], [-3.48, -1.31, 41.86], [-0.07, 1.64, 41.38], [-2.53, 0.08, 41.38], [-7.78, 3.19, 41.38], [-0.85, 0.16, 40.9], [-3.48, 1.62, 39.16], [-0.86, 0.14, 39.16], [-0.86, 0.16, 37.42], [-7.05, 4.51, 36.94], [-1.64, 1.64, 36.94], [-1.8, 7.63, 36.94], [-3.48, -1.32, 36.43], [-3.45, 1.7, 34.83], [-3.44, -1.26, 34.66], [-3.3, -1.07, 32.93], [-0.12, 2.09, 32.12], [-2.36, 0.34, 32.56], [-7.61, 4.08, 33.29], [-0.66, 0.35, 31.97], [-6.09, -2.92, 52.3], [-6.27, 3.27, 52.54], [-6.15, 3.05, 50.83], [-2.73, 5.96, 50.4], [-5.18, 4.39, 50.2], [-2.54, 3.07, 50.16], [-3.48, 4.51, 49.77], [-6.11, -2.86, 48.03], [-3.46, 4.62, 48.03], [-3.48, 4.59, 46.29], [-1.8, 4.51, 45.82], [-4.27, 6.07, 45.81], [-4.42, 3.2, 45.81], [-6.11, 3.12, 45.33], [-6.1, -2.78, 43.6], [-6.1, 3.13, 43.6], [-6.1, 3.12, 41.86], [-2.69, 6.07, 41.38], [-5.16, 4.51, 41.38], [-2.53, 3.19, 41.38], [-3.48, 4.59, 40.9], [-6.1, -2.81, 39.16], [-3.48, 4.57, 39.16], [-3.48, 4.59, 37.42], [-1.8, 4.51, 36.94], [-4.27, 6.07, 36.94], [-4.42, 3.2, 36.94], [-6.09, 3.11, 36.47], [-6.14, -2.52, 34.64], [-5.93, 2.68, 34.79], [-6.0, 3.43, 33.24], [-2.53, 6.35, 32.14], [-4.74, 4.66, 33.23], [-2.5, 3.45, 32.13], [-3.67, 4.86, 31.84]], "largest_force_eV_per_A": 0.056}, "notes_on_the_results": {"warnings": ["Alone, the slab of OsAl₂ has states deep in its gap, as a face that isn't fully reconstructed does. Its bare levels, the dipole and the work may therefore be far from a real surface's, and so may the line-up where the crystals hardly bond.", "The joined cell has next to no gap in r²SCAN, so the offsets depend on how the states there are filled.", "The joined cell has rearranged, moving an atom of O in BaAl₂O₄ by 1.2 Å, and another search could end elsewhere."]}, "run_times": ["structure search with the learned potential PET-MAD and D3 (225 atoms): 426 s on 16 vCPUs (AMD EPYC).", "r²SCAN+rVV10 potentials and edges of a bulk crystal in our DFT code, 2 runs (3 to 14 atoms): 3 to 6 s each on 16 vCPUs (AMD EPYC).", "HSE06 band edges of a bulk crystal in our DFT code, 2 runs (3 to 14 atoms): 5 to 11 s each on 16 vCPUs (AMD EPYC).", "r²SCAN+rVV10 relaxation of a slab in our DFT code, 5 runs (105 to 225 atoms): 62 to 939 s each on 16 vCPUs (AMD EPYC, Intel Xeon).", "r²SCAN+rVV10 single point of a slab in our DFT code, 2 runs (225 atoms): 203 to 255 s each on 60 vCPUs (AMD EPYC, Intel Xeon).", "r²SCAN+rVV10 single point of a slab in our DFT code, 3 runs (105 to 120 atoms): 84 to 118 s each on 16 vCPUs (AMD EPYC, Intel Xeon)."]}